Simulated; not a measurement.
{"material": "P4₂/nmc ZrO₂(001) on C2/m Sb₂AsS₂(20-1)", "family": "junctions of semiconductors and insulators", "design": {"substrate": "Sb2AsS2", "film": "ZrO2 P4_2/nmc", "fit": 1}, "method": "One abrupt interface between two stoichiometric slabs in vacuum, at 0 K, with the film strained to the substrate. Indices are on the axes of each space group's standard setting. Each crystal was relaxed beforehand in r²SCAN+rVV10 in VASP. The learned potential PET-MAD ranked its faces and endings, and with D3 chose the arrangement, and but for magnetic metals and some other magnets set the film's thinning and inner displacements and each slab's far face, which DFT holds as they are. r²SCAN+rVV10 in our DFT code (PAW, 480 eV, dipole correction) relaxed up to 6 Å on each side of the interface, and the same atoms of each slab alone, for up to three pairs of endings. The values are those of the pair with the highest work of separation less the cost of its two cuts, which is the potential's less what the bare slabs gain in DFT. Band edges are those of the unstrained bulk crystals in HSE06, plus any spin–orbit shift from r²SCAN in VASP, lined up by the atoms' potentials in each slab's middle, and followed to the interface along any field there.", "check_against_measurements": {"summary": "The valence offsets were compared with published measurements on 103 pairs, whatever face was measured, and the conduction offsets on 40, many of them derived from measured gaps. They were 0.91 and 0.93 eV off (root mean square). Half of the valence offsets were within 0.38 eV, but 19 missed by over 1 eV, and the worst by 3.9 eV. Sorted afterwards, those with a face that is said to be made neutral by a partly filled plane, or with a warning of a field, did no better than predicting no change, and those with a gap of over 6 eV were about 1.2 eV off. The work and the dipole are unchecked. About a fifth of the library was added after this comparison: most of its magnets, ordered alloys and semimetals, every crystal of over 24 atoms, and those with Pr, Nd or a noble gas.", "properties": {"valence offset": {"bar": "missed, with a mean error in a change of 0.92 eV, against a bar of 0.35 and 1.76 for predicting no change", "least_change_taken_as_resolved": "0.95 eV"}, "conduction offset": {"bar": "missed, with a mean error in a change of 0.70 eV, against a bar of 0.35 and 1.42 for predicting no change", "least_change_taken_as_resolved": "0.95 eV"}}}, "known_limit": "Our DFT code often warns that a k-mesh, which is shifted off Γ, lacks the crystal's symmetry. For 107 bulk crystals with that warning, the HSE06 gaps were within 0.1 eV of VASP's. Its effect on the slabs is untested.", "warnings": ["Nothing tests how far the two crystals would react in time, or whether this interface could be grown. Other faces, endings or oxygen contents can give very different values."], "substrate": {"formula": "Sb2AsS2", "space_group": "C2/m", "lattice_lengths_A": [10.871, 3.943, 12.561], "face": "(20-1)", "cells_in_the_ending": 1, "outer_planes_before_relaxing": "Sb₂AsS, S at 0.5 Å, SbAsS₂ at 2.6 Å, Sb at 2.9 Å", "on_the_relaxed_bare_face": "each element's outermost atom lies at a depth of 0.0 Å for Sb, 0.2 Å for S and 0.2 Å for As", "hse06_gap_eV": 0.61, "r2scan_rvv10_gap_without_spin_orbit_coupling_eV": 0.35, "spin_orbit_coupling_included": true, "bare_ionisation_energy_eV": 4.52, "bare_electron_affinity_eV": 3.92}, "film": {"formula": "ZrO2", "space_group": "P4_2/nmc", "lattice_lengths_A": [3.596, 3.596, 5.201], "face": "(001)", "cells_in_the_ending": 1, "outer_planes_before_relaxing": "O, Zr at 1.0 Å, O at 2.1 Å, O at 2.6 Å", "on_the_relaxed_bare_face": "each element's outermost atom lies at a depth of 0.0 Å for O and 0.9 Å for Zr", "note": "The lattice lengths are the unstrained crystal's, and the bare levels the strained film's.", "hse06_gap_eV": 5.69, "r2scan_rvv10_gap_without_spin_orbit_coupling_eV": 4.58, "spin_orbit_coupling_included": true, "bare_ionisation_energy_eV": 8.71, "bare_electron_affinity_eV": 3.01}, "fit": "7 cells of ZrO₂(001) on 2 of Sb₂AsS₂(20-1), with [120] along [010], in 90.2 Å² and 247 atoms; the film is strained by +2.3% and −2.6% in the plane and +0.3% along its normal", "values": {"valence_offset_eV": -4.15, "conduction_offset_eV": 0.93, "work_of_separation_J_per_m2": 0.39, "shortest_distance_across_A": 2.74, "interface_dipole_eV": 0.03, "alignment": "straddling (type I), with the lower conduction edge in Sb₂AsS₂ and the higher valence edge in Sb₂AsS₂"}, "standard_errors": {}, "definitions": {"valence_offset_eV": "The film's valence edge less the substrate's.", "conduction_offset_eV": "The film's conduction edge less the substrate's.", "work_of_separation_J_per_m2": "The energy to part the interface into two relaxed slabs, with the film still strained.", "shortest_distance_across_A": "The shortest distance between an atom of the substrate and one of the film.", "interface_dipole_eV": "How far joining raises the film's levels against the substrate's, from where a common vacuum level puts them."}, "search": ["the learned potential PET-MAD, with D3's dispersion, relaxed 32 placings, and has a work of separation of 0.45 J/m² for this one", "Sb₂AsS₂ ends, before relaxing and in one cell of its face, in Sb₂AsS, S at 0.5 Å, SbAsS₂ at 2.6 Å, Sb at 2.9 Å", "ZrO₂ ends, before relaxing and in one cell of its face, in O, Zr at 1.0 Å, O at 2.1 Å, O at 2.6 Å"], "other_endings": [], "bonding": "shortest distance across 2.74 Å (O–Sb, the film's atom first); contacts within 1.17 times their covalent radii and 0.7 Å of both atoms' shortest: Zr–Sb 1.1 per nm² at 3.57 Å", "structure": {"cell_A": [[-7.887, 0.0, 0.0], [-1.972, -11.437, 0.0], [0.0, 0.0, 60.48]], "symbols": "Sb S As Sb S S Sb As S Sb Sb S As Sb S S Sb As S Sb Sb S As Sb S S Sb As S Sb Sb S As Sb S S Sb As S Sb Sb S As Sb S S Sb As S Sb Sb S As Sb S S Sb As S Sb Sb S As Sb S S Sb As S Sb Sb S As Sb S S Sb As S Sb Sb S As Sb S S Sb As S Sb Sb S As Sb S S Sb As S Sb O Zr O O Zr O O Zr O O Zr O O Zr O O Zr O O Zr O O Zr O O Zr O O Zr O O Zr O O Zr O O Zr O O Zr O O Zr O O Zr O O Zr O O Zr O O Zr O O Zr O O Zr O O Zr O O Zr O O Zr O O Zr O O Zr O O Zr O O Zr O O Zr O O Zr O O Zr O O Zr O O Zr O O Zr O O Zr O O Zr O O Zr O O Zr O O Zr O O Zr O O Zr O O Zr O O Zr O O Zr O O Zr O O Zr O O Zr O O Zr O O Zr O", "substrate_atoms": 100, "positions_from_the_learned_potential_A": [[-3.95, -8.2, 7.87], [-5.92, -11.09, 8.05], [-5.92, -6.39, 8.07], [-5.91, -1.64, 8.06], [-3.94, -3.49, 8.31], [-3.94, -8.93, 10.22], [-5.92, -10.78, 10.46], [-5.92, -6.03, 10.46], [-5.91, -1.34, 10.48], [-3.95, -4.21, 10.69], [-5.92, -8.1, 13.24], [-3.94, -11.0, 13.48], [-3.94, -6.28, 13.49], [-3.94, -1.57, 13.5], [-5.92, -3.41, 13.76], [-5.92, -8.81, 15.64], [-3.94, -10.66, 15.9], [-3.94, -5.95, 15.91], [-3.94, -1.23, 15.92], [-5.92, -4.12, 16.16], [-3.94, -7.99, 18.68], [-5.92, -10.88, 18.92], [-5.92, -6.17, 18.93], [-5.92, -1.45, 18.93], [-3.94, -3.3, 19.19], [-3.94, -8.7, 21.08], [-5.92, -10.55, 21.34], [-5.92, -5.83, 21.34], [-5.92, -1.12, 21.35], [-3.94, -4.01, 21.59], [-5.92, -7.88, 24.11], [-3.94, -10.77, 24.35], [-3.94, -6.05, 24.36], [-3.94, -1.34, 24.37], [-5.92, -3.19, 24.63], [-5.92, -8.59, 26.51], [-3.94, -10.43, 26.77], [-3.94, -5.72, 26.78], [-3.94, -1.0, 26.79], [-5.92, -3.9, 27.03], [-3.92, -7.77, 29.5], [-5.96, -10.71, 29.7], [-5.9, -5.96, 29.8], [-5.97, -1.13, 29.83], [-3.94, -3.12, 29.92], [-3.88, -8.46, 31.88], [-5.89, -10.55, 32.19], [-5.84, -5.64, 32.21], [-5.84, -0.9, 32.27], [-3.92, -3.7, 32.34], [-7.89, -8.2, 7.87], [-1.97, -11.09, 8.05], [-1.98, -6.39, 8.07], [-1.97, -1.64, 8.06], [-7.89, -3.49, 8.31], [-7.89, -8.93, 10.22], [-1.97, -10.78, 10.46], [-1.98, -6.03, 10.46], [-1.97, -1.34, 10.48], [-7.89, -4.21, 10.69], [-1.97, -8.1, 13.24], [-7.89, -11.0, 13.48], [-7.89, -6.28, 13.49], [-7.89, -1.57, 13.5], [-1.97, -3.41, 13.76], [-1.97, -8.81, 15.64], [-7.89, -10.66, 15.9], [-7.89, -5.95, 15.91], [-7.89, -1.23, 15.92], [-1.97, -4.12, 16.16], [-7.89, -7.99, 18.68], [-1.97, -10.88, 18.92], [-1.97, -6.17, 18.93], [-1.97, -1.45, 18.93], [-7.89, -3.3, 19.19], [-7.89, -8.7, 21.08], [-1.97, -10.55, 21.34], [-1.97, -5.83, 21.34], [-1.97, -1.12, 21.35], [-7.89, -4.01, 21.59], [-1.97, -7.88, 24.11], [-7.89, -10.77, 24.35], [-7.89, -6.05, 24.36], [-7.89, -1.34, 24.37], [-1.97, -3.19, 24.63], [-1.97, -8.59, 26.51], [-7.89, -10.43, 26.77], [-7.89, -5.72, 26.78], [-7.89, -1.0, 26.79], [-1.97, -3.9, 27.03], [-7.88, -7.78, 29.61], [-1.92, -10.63, 29.77], [-1.95, -5.96, 29.78], [-2.05, -1.34, 29.78], [-7.93, -3.07, 30.18], [-7.94, -8.42, 32.02], [-1.96, -10.12, 32.17], [-2.07, -5.66, 32.2], [-2.05, -0.94, 32.18], [-7.93, -3.98, 32.49], [-3.65, -2.67, 52.61], [-5.2, -1.85, 51.62], [-4.36, -0.22, 50.72], [-3.65, -2.67, 49.97], [-2.82, -1.03, 49.04], [-4.36, -0.19, 48.0], [-3.65, -2.64, 47.41], [-5.21, -1.83, 46.37], [-4.37, -0.2, 45.35], [-3.66, -2.65, 44.81], [-2.82, -1.02, 43.79], [-4.36, -0.2, 42.72], [-3.66, -2.65, 42.22], [-5.21, -1.83, 41.15], [-4.36, -0.2, 40.14], [-3.65, -2.63, 39.52], [-2.82, -1.01, 38.58], [-6.15, -11.29, 37.57], [-3.37, -2.09, 36.68], [-4.8, -1.04, 35.76], [-5.94, -10.88, 34.84], [-5.34, -5.94, 52.61], [-6.89, -5.12, 51.62], [-6.05, -3.49, 50.72], [-5.34, -5.94, 49.97], [-4.51, -4.3, 49.04], [-6.05, -3.46, 48.0], [-5.34, -5.91, 47.41], [-6.9, -5.1, 46.37], [-6.06, -3.47, 45.35], [-5.35, -5.92, 44.81], [-4.51, -4.29, 43.79], [-6.05, -3.47, 42.72], [-5.35, -5.92, 42.22], [-6.9, -5.1, 41.15], [-6.05, -3.47, 40.16], [-5.35, -5.91, 39.53], [-4.5, -4.3, 38.6], [-5.89, -3.15, 37.61], [-5.08, -5.39, 36.7], [-6.5, -4.28, 35.82], [-5.64, -2.74, 34.92], [-8.44, -4.3, 52.61], [-2.1, -3.49, 51.62], [-1.26, -1.85, 50.72], [-8.44, -4.3, 49.97], [-7.61, -2.67, 49.04], [-1.26, -1.83, 48.0], [-8.44, -4.27, 47.41], [-2.11, -3.47, 46.37], [-1.27, -1.83, 45.35], [-8.45, -4.29, 44.81], [-7.6, -2.65, 43.79], [-1.26, -1.83, 42.72], [-8.45, -4.28, 42.22], [-2.11, -3.47, 41.15], [-1.26, -1.84, 40.15], [-8.44, -4.27, 39.53], [-7.61, -2.65, 38.6], [-1.09, -1.49, 37.59], [-8.19, -3.72, 36.72], [-1.67, -2.61, 35.76], [-0.84, -1.02, 34.91], [-7.03, -9.21, 52.61], [-8.58, -8.39, 51.62], [-7.74, -6.76, 50.72], [-7.03, -9.2, 49.97], [-6.2, -7.57, 49.04], [-7.74, -6.73, 48.0], [-7.03, -9.17, 47.41], [-8.59, -8.37, 46.37], [-7.75, -6.74, 45.35], [-7.04, -9.19, 44.81], [-6.2, -7.55, 43.79], [-7.74, -6.73, 42.72], [-7.04, -9.18, 42.22], [-8.59, -8.37, 41.15], [-7.74, -6.74, 40.14], [-7.03, -9.17, 39.52], [-6.22, -7.54, 38.59], [-7.58, -6.39, 37.57], [-6.79, -8.61, 36.67], [-8.18, -7.52, 35.73], [-7.42, -5.9, 34.86], [-2.25, -7.57, 52.61], [-3.79, -6.76, 51.62], [-2.95, -5.12, 50.72], [-2.25, -7.57, 49.97], [-1.42, -5.93, 49.04], [-2.95, -5.1, 48.0], [-2.25, -7.54, 47.41], [-3.8, -6.74, 46.37], [-2.96, -5.1, 45.35], [-2.25, -7.55, 44.81], [-1.41, -5.92, 43.79], [-2.95, -5.1, 42.72], [-2.25, -7.55, 42.22], [-3.8, -6.74, 41.15], [-2.96, -5.1, 40.15], [-2.24, -7.53, 39.52], [-1.41, -5.92, 38.58], [-2.8, -4.8, 37.58], [-1.97, -7.01, 36.67], [-3.39, -5.92, 35.76], [-2.61, -4.3, 34.88], [-6.75, -1.04, 52.61], [-0.41, -0.22, 51.62], [-9.43, -10.02, 50.72], [-6.75, -1.04, 49.97], [-7.89, -10.83, 49.04], [-9.43, -10.0, 48.0], [-6.75, -1.0, 47.41], [-0.42, -0.2, 46.37], [-9.44, -10.0, 45.35], [-6.76, -1.02, 44.81], [-7.89, -10.82, 43.79], [-9.43, -10.0, 42.72], [-6.76, -1.02, 42.22], [-0.42, -0.2, 41.15], [-9.43, -10.0, 40.16], [-6.75, -1.0, 39.53], [-7.87, -10.83, 38.6], [-9.26, -9.69, 37.61], [-6.46, -0.48, 36.7], [-1.96, -10.81, 35.81], [-9.06, -9.22, 34.87], [-3.94, -10.84, 52.61], [-5.48, -10.02, 51.62], [-4.64, -8.39, 50.72], [-3.94, -10.84, 49.97], [-3.11, -9.2, 49.04], [-4.64, -8.36, 48.0], [-3.94, -10.81, 47.41], [-5.49, -10.0, 46.37], [-4.65, -8.37, 45.35], [-3.94, -10.82, 44.81], [-3.1, -9.19, 43.79], [-4.64, -8.37, 42.72], [-3.94, -10.82, 42.22], [-5.49, -10.0, 41.15], [-4.64, -8.37, 40.16], [-3.93, -10.81, 39.54], [-3.1, -9.19, 38.61], [-4.49, -8.06, 37.61], [-3.66, -10.27, 36.72], [-5.08, -9.18, 35.82], [-4.3, -7.61, 34.92]], "relaxed_positions_A": [[-3.95, -8.2, 7.87], [-5.92, -11.09, 8.05], [-5.92, -6.39, 8.07], [-5.91, -1.64, 8.06], [-3.94, -3.49, 8.31], [-3.94, -8.93, 10.22], [-5.92, -10.78, 10.46], [-5.92, -6.03, 10.46], [-5.91, -1.34, 10.48], [-3.95, -4.21, 10.69], [-5.92, -8.1, 13.24], [-3.94, -11.0, 13.48], [-3.94, -6.28, 13.49], [-3.94, -1.57, 13.5], [-5.92, -3.41, 13.76], [-5.92, -8.81, 15.64], [-3.94, -10.66, 15.9], [-3.94, -5.95, 15.91], [-3.94, -1.23, 15.92], [-5.92, -4.12, 16.16], [-3.94, -7.99, 18.68], [-5.92, -10.88, 18.92], [-5.92, -6.17, 18.93], [-5.92, -1.45, 18.93], [-3.94, -3.3, 19.19], [-3.94, -8.7, 21.08], [-5.92, -10.55, 21.34], [-5.92, -5.83, 21.34], [-5.92, -1.12, 21.35], [-3.94, -4.01, 21.59], [-5.92, -7.88, 24.11], [-3.94, -10.77, 24.35], [-3.94, -6.05, 24.36], [-3.94, -1.34, 24.37], [-5.92, -3.19, 24.63], [-5.92, -8.59, 26.51], [-3.94, -10.43, 26.77], [-3.94, -5.72, 26.78], [-3.94, -1.0, 26.79], [-5.92, -3.9, 27.03], [-3.92, -7.68, 29.47], [-5.97, -10.69, 29.73], [-5.91, -5.89, 29.83], [-6.02, -1.14, 29.88], [-3.97, -3.08, 29.96], [-3.91, -8.39, 31.85], [-5.92, -10.52, 32.2], [-5.84, -5.63, 32.25], [-5.87, -0.86, 32.32], [-3.91, -3.69, 32.36], [-7.89, -8.2, 7.87], [-1.97, -11.09, 8.05], [-1.98, -6.39, 8.07], [-1.97, -1.64, 8.06], [-7.89, -3.49, 8.31], [-7.89, -8.93, 10.22], [-1.97, -10.78, 10.46], [-1.98, -6.03, 10.46], [-1.97, -1.34, 10.48], [-7.89, -4.21, 10.69], [-1.97, -8.1, 13.24], [-7.89, -11.0, 13.48], [-7.89, -6.28, 13.49], [-7.89, -1.57, 13.5], [-1.97, -3.41, 13.76], [-1.97, -8.81, 15.64], [-7.89, -10.66, 15.9], [-7.89, -5.95, 15.91], [-7.89, -1.23, 15.92], [-1.97, -4.12, 16.16], [-7.89, -7.99, 18.68], [-1.97, -10.88, 18.92], [-1.97, -6.17, 18.93], [-1.97, -1.45, 18.93], [-7.89, -3.3, 19.19], [-7.89, -8.7, 21.08], [-1.97, -10.55, 21.34], [-1.97, -5.83, 21.34], [-1.97, -1.12, 21.35], [-7.89, -4.01, 21.59], [-1.97, -7.88, 24.11], [-7.89, -10.77, 24.35], [-7.89, -6.05, 24.36], [-7.89, -1.34, 24.37], [-1.97, -3.19, 24.63], [-1.97, -8.59, 26.51], [-7.89, -10.43, 26.77], [-7.89, -5.72, 26.78], [-7.89, -1.0, 26.79], [-1.97, -3.9, 27.03], [-7.89, -7.72, 29.59], [-1.95, -10.61, 29.79], [-1.95, -5.88, 29.8], [-2.09, -1.26, 29.8], [-7.93, -3.02, 30.28], [-7.96, -8.38, 32.0], [-2.01, -10.04, 32.16], [-2.06, -5.66, 32.23], [-2.07, -0.89, 32.2], [-7.93, -3.96, 32.56], [-3.63, -2.65, 52.62], [-5.18, -1.84, 51.63], [-4.33, -0.2, 50.73], [-3.63, -2.65, 49.99], [-2.8, -1.01, 49.05], [-4.33, -0.18, 48.01], [-3.63, -2.62, 47.42], [-5.18, -1.82, 46.38], [-4.34, -0.18, 45.37], [-3.64, -2.63, 44.82], [-2.79, -1.0, 43.81], [-4.34, -0.18, 42.74], [-3.63, -2.63, 42.23], [-5.18, -1.82, 41.16], [-4.34, -0.18, 40.17], [-3.63, -2.62, 39.54], [-2.79, -1.0, 38.58], [-6.14, -11.32, 37.59], [-3.36, -2.13, 36.72], [-4.81, -1.11, 35.78], [-5.94, -10.95, 34.9], [-5.32, -5.92, 52.62], [-6.87, -5.1, 51.63], [-6.02, -3.47, 50.73], [-5.32, -5.92, 49.99], [-4.49, -4.28, 49.05], [-6.02, -3.44, 48.01], [-5.32, -5.89, 47.42], [-6.87, -5.08, 46.38], [-6.03, -3.45, 45.37], [-5.33, -5.9, 44.82], [-4.48, -4.27, 43.81], [-6.03, -3.45, 42.74], [-5.32, -5.9, 42.23], [-6.87, -5.08, 41.16], [-6.03, -3.45, 40.18], [-5.32, -5.89, 39.55], [-4.49, -4.28, 38.6], [-5.89, -3.17, 37.62], [-5.1, -5.43, 36.75], [-6.52, -4.35, 35.82], [-5.63, -2.8, 34.96], [-8.42, -4.29, 52.62], [-2.08, -3.47, 51.63], [-1.23, -1.84, 50.73], [-8.42, -4.29, 49.99], [-7.59, -2.65, 49.05], [-1.24, -1.81, 48.01], [-8.42, -4.26, 47.42], [-2.09, -3.45, 46.38], [-1.24, -1.82, 45.37], [-8.42, -4.27, 44.82], [-7.58, -2.64, 43.81], [-1.24, -1.81, 42.74], [-8.42, -4.27, 42.23], [-2.09, -3.45, 41.16], [-1.24, -1.82, 40.18], [-8.42, -4.25, 39.55], [-7.59, -2.64, 38.6], [-1.08, -1.52, 37.61], [-8.2, -3.76, 36.75], [-1.68, -2.68, 35.76], [-0.87, -1.07, 34.95], [-7.01, -9.19, 52.62], [-8.56, -8.37, 51.63], [-7.71, -6.74, 50.73], [-7.01, -9.19, 49.99], [-6.18, -7.55, 49.05], [-7.71, -6.71, 48.01], [-7.01, -9.16, 47.42], [-8.56, -8.35, 46.38], [-7.72, -6.72, 45.37], [-7.02, -9.17, 44.82], [-6.17, -7.54, 43.81], [-7.72, -6.72, 42.74], [-7.01, -9.17, 42.23], [-8.56, -8.35, 41.16], [-7.72, -6.72, 40.17], [-7.01, -9.15, 39.55], [-6.19, -7.53, 38.59], [-7.58, -6.41, 37.6], [-6.78, -8.66, 36.74], [-8.19, -7.59, 35.77], [-7.42, -5.98, 34.91], [-2.22, -7.55, 52.62], [-3.77, -6.74, 51.63], [-2.92, -5.1, 50.73], [-2.22, -7.55, 49.99], [-1.39, -5.92, 49.05], [-2.93, -5.08, 48.01], [-2.22, -7.52, 47.42], [-3.78, -6.72, 46.38], [-2.93, -5.08, 45.37], [-2.23, -7.54, 44.82], [-1.38, -5.9, 43.81], [-2.93, -5.08, 42.74], [-2.23, -7.53, 42.23], [-3.78, -6.72, 41.16], [-2.94, -5.08, 40.18], [-2.22, -7.52, 39.55], [-1.39, -5.91, 38.59], [-2.8, -4.83, 37.61], [-1.98, -7.05, 36.73], [-3.42, -6.0, 35.8], [-2.64, -4.37, 34.94], [-6.73, -1.02, 52.62], [-0.39, -0.2, 51.63], [-9.4, -10.01, 50.73], [-6.73, -1.02, 49.99], [-7.87, -10.82, 49.05], [-9.4, -9.98, 48.01], [-6.73, -0.99, 47.42], [-0.4, -0.18, 46.38], [-9.41, -9.99, 45.37], [-6.73, -1.0, 44.82], [-7.86, -10.8, 43.81], [-9.41, -9.98, 42.74], [-6.73, -1.0, 42.23], [-0.4, -0.18, 41.16], [-9.41, -9.98, 40.18], [-6.72, -0.98, 39.55], [-7.85, -10.81, 38.6], [-9.25, -9.71, 37.62], [-6.46, -0.51, 36.74], [-1.97, -10.87, 35.82], [-9.04, -9.28, 34.92], [-3.91, -10.82, 52.62], [-5.46, -10.01, 51.63], [-4.61, -8.37, 50.73], [-3.91, -10.82, 49.99], [-3.08, -9.18, 49.05], [-4.62, -8.35, 48.01], [-3.91, -10.79, 47.42], [-5.47, -9.99, 46.38], [-4.62, -8.35, 45.37], [-3.92, -10.8, 44.82], [-3.07, -9.17, 43.81], [-4.62, -8.35, 42.74], [-3.92, -10.8, 42.23], [-5.47, -9.99, 41.16], [-4.62, -8.35, 40.18], [-3.91, -10.79, 39.56], [-3.07, -9.18, 38.61], [-4.48, -8.08, 37.63], [-3.65, -10.31, 36.76], [-5.1, -9.26, 35.84], [-4.3, -7.69, 34.95]], "largest_force_eV_per_A": 0.077}, "run_times": ["structure search with the learned potential PET-MAD and D3 (247 atoms): 811 s on 16 vCPUs (AMD EPYC).", "r²SCAN+rVV10 potentials and edges of a bulk crystal in our DFT code, 2 runs (6 to 10 atoms): 4 to 7 s each on 16 vCPUs (AMD EPYC).", "HSE06 band edges of a bulk crystal in our DFT code, 2 runs (6 to 10 atoms): 6 to 13 s each on 16 vCPUs (AMD EPYC).", "r²SCAN+rVV10 relaxation of a slab in our DFT code, 3 runs (100 to 247 atoms): 80 to 798 s each on 16 vCPUs (AMD EPYC, Intel Xeon).", "r²SCAN+rVV10 single point of a slab in our DFT code, 3 runs (100 to 247 atoms): 79 to 509 s each on 16 vCPUs (AMD EPYC, Intel Xeon)."]}